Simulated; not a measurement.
{"property": "local vibrational modes of a defect", "host": "wurtzite ZnO", "formula": "ZnO", "defect": "In on a site of Zn paired with N on a site of O", "symbol": "In_Zn–N_O", "charge": "0", "space_group_of_the_host": "P6_3mc", "series": ["Local modes of N on a site of O paired with another defect, in wurtzite ZnO", "Local modes of In_Zn–N_O in wurtzite ZnO, by charge", "Local modes of In_Zn–N_O(0) across hosts"], "method": "Every value is calculated by DFT, and not measured, in the plane-wave PAW program VASP 6.6.1, and is in the meta-GGA r²SCAN unless it's under another method's name. The cell has 72 sites, on the lattice of r²SCAN in our DFT code, with one mean-value k-point, a cutoff of 500 eV and the PAW files In_d, N_GW_new, O_GW_new and Zn_GW. Each run began with a rough one in PBEsol. The form and spin that it starts from were the lowest at this charge in HSE06, in a search of many sites, shapes and spins in our DFT code, on an earlier build, in which this charge is stable for some Fermi levels. That leaves out states whose carrier spreads into the host's bands. Such a search misses a lower form in about 4% of cases. r²SCAN relaxed that start, and moved the light atom (N#1) by ±0.02 Å along three axes. The other force constants began as the perfect supercell's in r²SCAN, with guessed springs for new bonds. Those that a local mode needs were then calculated, by further moves along it, until at least 95% of it lay along calculated moves. That analysis is by our own code. To compare methods, the screened hybrid HSE06 and the GGAs PBEsol and RPBE were each set to relax the defect in that cell, and to move it there along the highest of those modes, up to three (only the highest of a degenerate set), allowing for a small change in their shape. All keep that one lattice. Each method's own would change its values. There is no dispersion term, spin–orbit coupling, temperature or zero-point expansion of the lattice.", "lab_check": "For modes of heavier atoms, r²SCAN passed a check against 45 measured lines in semiconductors, with none in an oxide. It found no mode for one. Its harmonic values of the rest were 2.0% off on average and 9% at worst, and its changes between defects in one host were 8% off, with the right sign in 269 of the 270 that were over 3%. HSE06 was about 2% off, and PBEsol and RPBE 3 to 4% too low. Over both H and heavier atoms, 45 isotope shifts were 4.6% off. Most of the measured lines were read in abstracts, reviews and tables, and no mode in a gap of the host's bands was among them.", "known_error": "In 95 defects in oxides, nitrides and other crystals with wide gaps, a cell of about twice this size changed local modes by 0.5% on average and 2.6% at most, but for one that relaxed otherwise. A 2×2×2 k-mesh changed those of about 120 defects by 0.2% on average and 3% at most. Harder PAW files at 950 eV changed 115 defects' modes by 0.5% on average and 7% at most. Moving every atom changed three defects' by at most 0.2%. A mode near a band's edge can count as local in one cell and not in another, and one can be missed if it's weakly localised, above all in a gap, or if it lies mostly on a displaced neighbour. Under 1,000 cm⁻¹ HSE06's values, which come from its forces, are now and then rough. ", "definitions": "A local mode here lies outside the perfect crystal's phonon bands (over 1% above their top, or in a gap and 2.5% clear of them), and has at least 30% of its kinetic energy on the light atoms and their neighbours. The defect's other atoms may have modes of their own, which are given apart, and only where they were calculated and lie over 2% above the bands. The point group is that of the atoms within about 3 Å of the defect, to 0.05 Å. Modes that it makes degenerate are given as one, at their mean, since the cell's shape and its k-points can split them, and can lower the point group too. Wavenumbers are harmonic unless they're called anharmonic, and are for each element's commonest isotope. Whether a mode shows in infrared absorption or Raman scattering isn't calculated. A light atom's force constants and own wavenumbers are with every other atom held, along its three principal axes, and aren't lines of a spectrum. Its quartiles are those of the wavenumbers among which its kinetic energy along that axis is shared once all atoms move. Inside the host's bands these are rough, since they rest mostly on the perfect crystal's force constants, and are no sharp lines. A small v is a vacancy.", "structure_in_r²SCAN": {"shape": "One N lies on a 4-fold site of O, with 3 Zn at 1.93 Å and 1 In at 2.05 Å. One In lies on a 4-fold site of Zn, with 1 N at 2.05 Å and 3 O at 2.09 Å. Those two atoms are 2.05 Å apart.", "point_group": "C3v", "atoms_Å": {"N#1": "0.000 0.000 0.000", "Zn#2": "0.001 -1.849 0.550", "Zn#3": "1.600 0.926 0.549", "Zn#4": "-1.600 0.927 0.551", "In#5": "-0.004 -0.003 -2.047"}, "largest_force_left_eV/Å": 0.009}, "electrons_in_r²SCAN": {"net_spin_μB": 0, "least_gap_within_one_spin_at_the_k_point_eV": 2.02, "energies_of_other_net_spins_above_it_unrelaxed_eV": {"2 μB": 2.07}}, "top_of_the_host's_phonon_bands_in_r²SCAN": "584 cm⁻¹, from the force constants of a perfect cell of 140 sites. Those lack the long-range field of the longest longitudinal optical waves, which may lie higher, or in a gap. Without that field a gap among the optical bands can also close, and a mode in it then isn't listed.", "local_modes": [{"r²SCAN_wavenumber_cm⁻¹": 646, "degeneracy": 1, "lies": "11% above the host's phonon bands", "motion": "It mainly stretches In#5–N#1.", "shares_of_its_kinetic_energy": {"N#1": 0.87, "In#5": 0.05}, "moves_for_a_longest_of_1": {"N#1": "0.02 0.03 1.00", "In#5": "0.00 0.00 -0.08"}, "changes_of_bonds_with_those_moves": {"N#1–Zn#3": -0.36, "N#1–Zn#4": -0.31, "N#1–Zn#2": -0.28, "N#1–In#5": 1.08}, "direction_of_N#1's_move": "2° from the c axis", "isotopes_in_r²SCAN": [{"change": "¹⁵N in place of ¹⁴N at N#1", "wavenumber_cm⁻¹": 627, "shift_cm⁻¹": -18.8}], "by_method_cm⁻¹": {"r²SCAN": 646, "HSE06": 666, "PBEsol": 626, "RPBE": 638}, "methods'_range_as_%_of_their_mean": 6.2}, {"r²SCAN_wavenumber_cm⁻¹": 626, "degeneracy": 2, "split_in_this_cell_into_cm⁻¹": [629, 623], "lies": "7% above the host's phonon bands", "shares_of_its_kinetic_energy": {"N#1": 0.82, "Zn#3": 0.02, "Zn#4": 0.02, "Zn#2": 0.02}, "isotopes_in_r²SCAN": [{"change": "¹⁵N in place of ¹⁴N at N#1", "wavenumber_cm⁻¹": 609, "shift_cm⁻¹": -17.0}], "by_method_cm⁻¹": {"r²SCAN": 629, "HSE06": 633, "PBEsol": 607, "RPBE": 619}, "methods'_range_as_%_of_their_mean": 4.2}], "light_atoms_in_r²SCAN": [{"atom": "N#1", "neighbours_Å": {"Zn#3": 1.929, "Zn#4": 1.929, "Zn#2": 1.929, "In#5": 2.047}, "principal_axes": [{"axis": "0.02 0.02 1.00", "force_constant_eV/Å²": 19.4, "own_wavenumber_cm⁻¹": 614, "quartiles_cm⁻¹": [650, 650, 650]}, {"axis": "0.05 1.00 -0.02", "force_constant_eV/Å²": 17.9, "own_wavenumber_cm⁻¹": 589, "quartiles_cm⁻¹": [630, 630, 630]}, {"axis": "1.00 -0.05 -0.02", "force_constant_eV/Å²": 17.5, "own_wavenumber_cm⁻¹": 582, "quartiles_cm⁻¹": [620, 620, 620]}]}], "bonds_by_method_Å": {"mean from N#1 to Zn#3, Zn#4 and Zn#2": {"r²SCAN": 1.929, "HSE06": 1.93, "PBEsol": 1.925, "RPBE": 1.926}}, "host_crystal": {"primitive_cell_Å": ["3.2354 0.0000 0.0000", "-1.6177 2.8020 0.0000", "0.0000 0.0000 5.2115"], "supercell_matrices": {"72 sites": [[-1, -3, -1], [1, 3, -1], [3, 0, -1]]}}, "run_times": ["r²SCAN relaxation, force constants and local modes, in VASP, in the small cell (72 atoms): 2,872 s on 16 vCPUs (AMD EPYC).", "HSE06 relaxation and displacements, in VASP, in the small cell (72 atoms): 2,119 s on 32 vCPUs (AMD EPYC).", "PBEsol relaxation and displacements, in VASP, in the small cell (72 atoms): 689 s on 16 vCPUs (AMD EPYC).", "RPBE relaxation and displacements, in VASP, in the small cell (72 atoms): 476 s on 16 vCPUs (AMD EPYC).", "r²SCAN single point at another spin, in VASP, in the small cell (72 atoms): 303 s on 16 vCPUs (AMD EPYC)."]}